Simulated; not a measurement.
{"formula": "In2Se5", "space_group": "Cc", "property": "lattice thermal conductivity", "of": {"temperature_K": 600}, "method": {"name": "the phonons' Boltzmann equation with three-phonon, four-phonon and isotope scattering, and wave-like tunnelling between branches, on forces from r²SCAN+rVV10", "program": "The DFT code, phono3py 4.13 and FourPhonon 1.3, with our own scripts for the force constants", "known_error": "Our test against measurement left out runs that failed such a check."}, "notes": ["An element's sites are numbered in the order in which the structure lists them.", "Wavevectors q are in the reciprocal axes of the conventional cell.", "The remaining notes are on the crystal's structure and ground state.", "The gap in r²SCAN+rVV10 is typically 20 to 30% too narrow, by our tests."], "caution": "Some of these results are doubtful; see the notes after them.", "values": {"conductivity_W_per_m_K": null}, "structure": {"cell": {"a": 4.091, "b": 15.516, "c": 12.247, "beta": 93.76}, "sites": [["In", "4a", 0, -0.0025, 0], ["In", "4a", 0.0418, 0.3797, 0.1914], ["Se", "4a", 0.0438, 0.0156, 0.7234], ["Se", "4a", 0.0786, 0.311, 0.6002], ["Se", "4a", 0.405, 0.3442, 0.4496], ["Se", "4a", 0.4629, 0.2765, 0.7476], ["Se", "4a", 0.4907, 0.1058, 0.4704]], "relaxed_in": "r²SCAN+rVV10", "starting_structure": "a guess, made by putting other elements into another crystal's structure, and relaxing or resizing it with learned potentials"}, "ground_state": {"method": "r²SCAN+rVV10", "program": "dft", "energy_above_hull_meV_per_atom": 19, "magnetic_order": "none"}, "notes_on_the_results": {"notes": ["The conductivity isn't settled, since much of the heat would pass by tunnelling between modes, which this method overestimates in a crystal of weakly bound layers, chains or molecules.", "The solution itself came to 0.53 W/(m K), as a mean over directions. That and the figures below may be far off, and count as no values. The force constants were fitted to the forces in 142 randomly displaced supercells, with Born charges found by perturbation theory with r²SCAN.", "By direction, the solution came to 0.93 W/(m K) along a, 0.37 along b and 0.27 along c. The lowest isn't settled, since much of it is tunnelling between modes, which this method overestimates across weakly bound layers or chains.", "The heat capacity is 1.48 MJ/(m³ K). In displacements as large as classical thermal motion's, the cubic forces are 28% of the harmonic ones. The strongest bonds set that figure, which says little of a loosely held atom. Over all the modes, most of which carry little heat, the phonons' widths are on average 5.9% of their frequencies, and would be 3.9% without four-phonon scattering. Four-phonon collisions make 26% of the scattering of those that carry the heat.", "Half of the heat is carried by phonons below 29 cm⁻¹, and nine tenths below 76, in a spectrum that reaches 254 and whose widest gap runs from 157 to 170. Half is carried by free paths of over 5.2 nm, in modes that hold 2.0% of the heat capacity. Half is carried by phonons that are faster than 1.2 km/s, and half by those that live longer than 4.7 ps. These medians follow whichever modes still carry the heat, so more scattering can raise them.", "By frequency, in steps of 10 cm⁻¹ from zero, the shares of the heat are 6, 25, 20, 14, 9, 7, 6, 5, 2 and 2%, with 4% above 100. By branch, counted from the lowest at each wavevector, the first 6 carry 17, 23, 18, 6, 4 and 3%, and the other 36 together 30%.", "These are the 8 modes with the largest shares of the heat on this mesh of 450 wavevectors, each with its number of equivalent wavevectors, its frequency, speed and lifetime, and their joint share: branch 3 at q = (1/15, 0, 0), ×2, 17 cm⁻¹, 2.9 km/s, 16 ps, 2.6%; branch 3 at q = (0, 1/3, 0), ×2, 19 cm⁻¹, 2.5 km/s, 14 ps, 2.3%; branch 3 at q = (1/15, 1/3, 0), ×4, 23 cm⁻¹, 2.3 km/s, 9.4 ps, 2.1%; branch 2 at q = (1/15, 1/3, 0), ×4, 16 cm⁻¹, 1.7 km/s, 17 ps, 2.0%; branch 1 at q = (1/15, 0, 0), ×2, 7 cm⁻¹, 1.3 km/s, 50 ps, 1.6%; branch 2 at q = (0, 1/3, 0), ×2, 10 cm⁻¹, 1.3 km/s, 30 ps, 1.4%; branch 3 at q = (0, 0, 1/5), ×2, 13 cm⁻¹, 2.2 km/s, 14 ps, 1.4%; branch 3 at q = (1/15, 1/3, −1/5), ×4, 24 cm⁻¹, 2.1 km/s, 7.9 ps, 1.2%. The modes nearest Γ also stand for the longer waves that the mesh misses, so their shares, and those of the lowest frequencies, depend on the mesh. The four-phonon rates are sampled at random, so the lifetime and share of a mode that is scattered mostly that way can be far off.", "It would be 33% higher without four-phonon scattering, the same with one isotope of each element, and 3% lower by relaxation times, which treat every collision as resisting the flow. Tunnelling between modes gives 22% of it, or 0.11 W/(m K), which is left out of the shares of the heat above. Our own correction for the longest sound waves, which phono3py's mesh samples poorly, gives 9% of the conductivity. In grains of 100 nm, whose walls scatter every phonon, it is 0.48 W/(m K), or 91% as much. That includes 0.11 W/(m K) of tunnelling, which was calculated again with the walls' scattering added to the modes' widths. Of the heat in those grains, tunnelling aside, half is carried below 32 cm⁻¹ and nine tenths below 77, and the lowest three branches carry 54%. Tunnelling isn't calculated again for the mean values without four-phonon scattering and with one isotope of each element, but is held at 0.11 W/(m K).", "By the fitted force constants, the lowest optical mode at Γ is 25 cm⁻¹, moving the atoms mostly along b, with 62% of its kinetic energy on Se (16% on Se5 and 16% on Se3) and 38% on In (23% on In1 and 15% on In2); and the lowest mode of the waves that double the cell, at q = (0, 0, 1/2), is 13 cm⁻¹, with 63% of its kinetic energy on Se (14% on Se3 and 13% on Se5) and 37% on In (19% on In1 and 18% on In2). Under 40 cm⁻¹ the fit can be off by tens of cm⁻¹, and can hide a weak instability. A mode can be low because its atoms are heavy, so these shares needn't show which atom is held most loosely.", "At 600 K its phonons are strongly damped. Heat then also shifts their frequencies, which is left out, and can change the value by a third or more.", "A separate calculation of its harmonic spectrum, by frozen waves, found no imaginary mode at its own wavevectors.", "The remaining notes are on the crystal's structure and ground state.", "An estimate puts this formula's other structure higher. It rests on a stored DFT result in the DFT code's r²SCAN, shifted by a fit to the scale of the DFT code's r²SCAN+rVV10. Only the shift depends on a structure that a learned potential relaxed."]}, "run_times": {"this_property": ["Drawing of randomly displaced supercells: 1 s on 4 vCPUs (AMD EPYC).", "r²SCAN+rVV10 single point, 146 runs: from 12 s (42 atoms, 2×2×2 k-mesh) to 54 s (70 atoms, 8 k-points) on 16 vCPUs, summing to 56 min.", "r²SCAN DFPT permittivity and Born charges with their ground state (14 atoms, 45 k-points, further k-points of its own for the field's response): 1.7 min on 16 vCPUs (AMD EPYC).", "phono3py and FourPhonon, phonon Boltzmann transport with three-phonon scattering and randomly sampled four-phonon processes, after a fit of force constants to given forces (14 atoms, 450 three-phonon q-points): 6.5 min on 16 vCPUs (AMD EPYC).", "Together these used 17 vCPU-hours."]}}